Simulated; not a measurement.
{"film": "amorphous In–Ga oxide (In:Ga = 3:1)", "defect": "one added F", "series": "Added F atoms in amorphous In–Ga oxide (In:Ga = 3:1), from site to site", "method": "Plane-wave PAW DFT in our DFT code, at the one k-point (¼, ¼, ¼) and at the film's own fixed lattice. r²SCAN found the structures, with the middle of a smooth cutoff at 330 eV in the searches and then at 540 eV. HSE06, DD-PBE0 and HISS are single points at those structures, at 510 eV. DD-PBE0 has 1/ε∞ = 0.255 of exact exchange, by the film's calculated ε∞, and HISS is a double range-separated hybrid. An even number of electrons was relaxed without spin, and then tested for a lower magnetic state in r²SCAN, but not in the hybrids. \"HSE06, relaxed\" is no single point, but has each structure converged again in HSE06. At each charge DFT relaxed starting structures about the site. Where a first round of those gave a form of the wanted sort, with an even number of electrons, a learned potential proposed more. The lowest form of that sort was taken, which needn't be the lowest in the cell. Where hops were searched, it then settled, step by step, into any lower minimum that it reaches with its charge kept, either over less than 0.2 eV or, if that minimum is no hop away, by a way no higher than its lowest hop. The film wasn't annealed about it. Only the ion F⁻ was searched, between the film's atoms or in the place of an O that it pushes out. The first starts lay within about 3.5 Å of the chosen O, and were followed wherever they relaxed to. A hop moves the defect by over 1.5 Å, or changes which anions are bonded to each other. It keeps its charge all the way, and in r²SCAN has a barrier back of at least 0.15 eV. Ways on which the charge leaves for a band weren't aimed at, and don't count. A move of under 2.5 Å counts only if the ion both loses a metal and gains one. Changing places with an O was hardly searched. A hop may only cross the void that it's in, and leaving that can take several times as much, so the lowest doesn't show how mobile it is. A hop's barrier is r²SCAN's highest saddle over the start, with no zero-point energy or correction for images. Where it has several, those within 0.1 eV of that one were tested too, and some lower ones, as where its prefactor is large. Its rate adds the waiting time over any of them that lengthens the wait by a quarter or more in some method. An untested one may still be the slowest. A rate is along that one way, and counts no time in any minimum but the start. A hop's end may fall further. A single hop may be undone, so these aren't the activation energies of diffusion. Climbing-image nudged elastic bands (NEBs) ran towards the likeliest neighbouring minima. A saddle was sought at each hump, and any that converged was relaxed down both sides, until saddles, or NEBs with no hump, joined the two ends, or a few rounds had run. The lowest hops found are given, with each sort of end in turn. Rates are from harmonic transition-state theory with quantum modes and no thermal expansion, times Skodje and Truhlar's tunnelling factor for a parabolic barrier. A prefactor is one saddle's rate divided by exp(−barrier/kT), so it includes the zero-point energy, which the barrier leaves out. Every method's rate has r²SCAN's prefactor, in which any other mode within 15 cm⁻¹ of zero counts as 15. The modes are the whole cell's, at the lower cutoff. Structures and charges are r²SCAN's. A way that was still unjoined after a few rounds of NEBs was dropped, unless those put it under every joined hop, in which case more were run. In, Ga and Zn count as bonded to O, F or N within 2.65, 2.35 and 2.5 Å, and to Cl within 0.35 more. Two anions are bonded within 2.1 Å, or 2.3 with Cl. A metal's count of O leaves out an added O₂. Its bond to O is broken or made if it passes that length by 0.15 Å on both sides.", "film's_making": "The film is modelled by 8 cubic, periodic and stoichiometric cells of 180 atoms, with no surface and no hydrogen of their own. A learned potential cooled each from a melt, at 10 K/ps from 1,900 to 700 K, at no pressure. r²SCAN relaxed the cells to zero pressure, though a cube keeps a shear stress of about 1 GPa, and aged them: it put a vacancy (neutral, and +2) or a proton at each O, or a hydride beside each metal atom, relaxed, undid that and relaxed again, and kept any form that was over 0.04 eV lower with no O–O or metal–metal bond. A wider search can still find lower ones. A sputtered or ALD film isn't made so, and its structure may differ.", "known_errors": "At 14 sites of seven such defects in two compositions, r²SCAN's search was repeated with about twice the starts and paths. Two, of F and Cl in an O's place, found lower starts and hadn't ended. Of the others' 14 lowest barriers, eight stayed within 0.05 eV, and six fell, by 3 to 23%, so a lower hop is often missed. Converged again in cells four times as large, in r²SCAN at the lower cutoff, 13 barriers moved by 0.06 eV (root mean square; 4% of their mean), and one of them by about 20%. Another, which moves 26 atoms, didn't converge there. At the same structures, 94 r²SCAN barriers, none of them O₂'s, differed in VASP by 0.05 eV (root mean square; 4% of their mean), and the oxide ion's by 9%. Against the RPA at the same structures, 131 barriers of F, Cl, N₂ and the oxide ion differed by 8% in r²SCAN, 4% in HSE06, 5% in DD-PBE0 and 14% in HISS (root mean squares, over their mean of 1.3 eV). These defects' prefactors weren't tested, and nor was the harmonic approximation.", "lab_check": "We know of no measured barrier or rate that is surely this defect's, so these values are unchecked.", "cell": {"atoms": "In54 Ga18 O108", "side_Å": 13.35, "film's_density_g/cm³": 6.51}, "site": "cell 3, site 144, an O that was chosen at random, apart from its cell's others", "charges": [{"charge": "−1", "start": {"it_is": "a fluoride ion", "its_anions": [{"atom": "F", "its_metals_(and_how_many_O_each_has)": "In at 2.13 Å (5 O), In at 2.22 Å (5 O), Ga at 2.33 Å (4 O)", "Bader_charge_e": -0.8}]}, "search": "21 relaxations at neighbouring places, 24 NEBs and 18 saddles, some of which may be the same", "hops": [{"hop": "F moves to another place", "its_move_Å": 3.16, "its_metals": {"kept": "none", "lost": "In2Ga", "gained": "InGa"}, "saddles_on_the_way": 1, "film's_change": {"furthest_move": "F by 3.16 Å", "move_over_0.5_Å": "1 F"}, "saddle": {"its_unstable_mode_moves_most": "F", "its_anions": [{"atom": "F", "its_metals_(and_how_many_O_each_has)": "Ga at 2.00 Å (4 O), In at 2.36 Å (5 O)", "Bader_charge_e": -0.82}], "atoms_within_3.5_Å_of_the_moving_F_xyz": "F 0.00 0.00 0.00; Ga -0.08 -1.97 0.31; In 0.27 2.10 1.03; O 1.18 -1.45 1.65; O -1.00 2.14 -0.82; O -1.89 -1.91 0.01; O 2.30 1.31 0.98; In 2.72 -0.79 0.34; Ga -2.62 1.21 -0.89; O 0.91 -2.65 -1.14; O 1.97 2.26 -1.69; O 0.38 1.43 3.13; In -2.81 -0.96 1.81", "imaginary_wavenumber_cm⁻¹": 92}, "end": {"it_is": "a fluoride ion", "its_anions": [{"atom": "F", "its_metals_(and_how_many_O_each_has)": "Ga at 1.99 Å (4 O), In at 2.17 Å (5 O)", "Bader_charge_e": -0.79}]}, "end_over_the_start_eV": {"r²SCAN": 0.41, "HSE06": 0.43, "DD-PBE0": 0.43, "HISS": 0.5, "HSE06, relaxed": 0.43}, "barrier_eV": {"r²SCAN": 0.78, "HSE06": 0.81, "DD-PBE0": 0.82, "HISS": 0.9, "HSE06, relaxed": 0.8}, "barrier's_range_across_methods": {"eV": 0.12, "percent_of_their_mean": 15}, "zero-point_change_eV": -0.02, "rates": {"100 °C": {"prefactor_THz": 3.0, "log10_of_the_rate_per_second": {"r²SCAN": 1.9, "HSE06": 1.5, "DD-PBE0": 1.5, "HISS": 0.3, "HSE06, relaxed": 1.6}, "range_in_decades": 1.6}, "250 °C": {"prefactor_THz": 2.8, "log10_of_the_rate_per_second": {"r²SCAN": 4.9, "HSE06": 4.7, "DD-PBE0": 4.6, "HISS": 3.7, "HSE06, relaxed": 4.7}, "range_in_decades": 1.2}, "400 °C": {"prefactor_THz": 2.8, "log10_of_the_rate_per_second": {"r²SCAN": 6.6, "HSE06": 6.4, "DD-PBE0": 6.3, "HISS": 5.7, "HSE06, relaxed": 6.4}, "range_in_decades": 0.9}}}, {"hop": "F moves to another place", "its_move_Å": 2.54, "its_metals": {"kept": "InGa", "lost": "In", "gained": "In"}, "saddles_on_the_way": 3, "film's_change": {"furthest_move": "F by 2.54 Å", "move_over_0.5_Å": "1 F, 3 O and 2 In", "bonds_broken": "7 In–O", "bonds_made": "6 In–O and 1 Ga–O"}, "saddle": {"its_unstable_mode_moves_most": "O", "its_anions": [{"atom": "F", "its_metals_(and_how_many_O_each_has)": "Ga at 2.16 Å (4 O), In at 2.19 Å (5 O), In at 2.25 Å (4 O)", "Bader_charge_e": -0.81}], "moving_O's_metals": "Ga at 1.86 Å (4 O), In at 2.11 Å (4 O), In at 2.33 Å (6 O)", "atoms_within_3.5_Å_of_the_moving_O_xyz": "O 0.00 0.00 0.00; Ga 0.05 1.69 -0.76; In -0.48 0.04 2.06; In -0.16 -1.18 -2.00; F -0.90 2.05 1.14; O -0.13 0.90 -2.48; O 0.71 -2.52 -0.52; Ga 2.24 -1.87 0.30; O -1.92 -1.47 1.74; O 1.82 2.29 -0.68; O -2.01 -2.10 -1.05; In -3.17 -0.72 -0.03; In -1.25 -3.15 0.68", "imaginary_wavenumber_cm⁻¹": 63}, "end": {"it_is": "a fluoride ion", "its_anions": [{"atom": "F", "its_metals_(and_how_many_O_each_has)": "Ga at 2.00 Å (4 O), In at 2.27 Å (4 O), In at 2.36 Å (5 O)", "Bader_charge_e": -0.81}]}, "end_over_the_start_eV": {"r²SCAN": 0.66, "HSE06": 0.65, "DD-PBE0": 0.65, "HISS": 0.68, "HSE06, relaxed": 0.64}, "barrier_eV": {"r²SCAN": 1.36, "HSE06": 1.39, "DD-PBE0": 1.39, "HISS": 1.5, "HSE06, relaxed": 1.39}, "barrier's_range_across_methods": {"eV": 0.14, "percent_of_their_mean": 10}, "zero-point_change_eV": -0.01, "rates": {"100 °C": {"prefactor_THz": 8.0, "log10_of_the_rate_per_second": {"r²SCAN": -5.5, "HSE06": -5.9, "DD-PBE0": -5.9, "HISS": -7.3, "HSE06, relaxed": -5.8}, "range_in_decades": 1.9}, "250 °C": {"prefactor_THz": 8.3, "log10_of_the_rate_per_second": {"r²SCAN": -0.2, "HSE06": -0.5, "DD-PBE0": -0.5, "HISS": -1.5, "HSE06, relaxed": -0.4}, "range_in_decades": 1.3}, "400 °C": {"prefactor_THz": 8.5, "log10_of_the_rate_per_second": {"r²SCAN": 2.8, "HSE06": 2.5, "DD-PBE0": 2.5, "HISS": 1.7, "HSE06, relaxed": 2.5}, "range_in_decades": 1.0}}}], "barriers_of_the_other_hops_that_were_found,_in_r²SCAN_at_the_lower_cutoff_eV": [1.44, 1.62, 1.92, 2.14, 2.35, 2.55]}], "note_on_the_runs": "A run of rough relaxations has up to four, with the time of all and the steps of the longest.", "run_times": ["rough r²SCAN relaxations of a search, in our DFT code, 6 runs (181 atoms): 185 to 1,083 s each on 4 vCPUs (AMD EPYC, Intel Xeon).", "rough r²SCAN bands, with their saddles and descents, in our DFT code, 24 runs (181 atoms): 282 to 5,166 s each on 4 vCPUs (AMD EPYC, Intel Xeon).", "r²SCAN saddle search and single point, in our DFT code, 2 runs (181 atoms): 332 to 902 s each on 8 vCPUs (AMD EPYC, Intel Xeon).", "single points in HSE06, DD-PBE0, HISS, with the search for lower states, in our DFT code, 4 runs (181 atoms): 40 to 41 s each on one H100.", "HSE06 saddle search and single point, in our DFT code, 2 runs (181 atoms): 30 to 33 s each on one H100.", "r²SCAN relaxation and single point, in our DFT code, 2 runs (181 atoms): 332 to 333 s each on 8 vCPUs (AMD EPYC).", "HSE06 relaxation and single point, in our DFT code, 2 runs (181 atoms): 23 to 24 s each on one H100.", "the whole cell's rough r²SCAN force constants, by finite differences, in our DFT code, 3 runs (181 atoms): 234 to 240 s each on one H100."]}